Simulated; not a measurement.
{"property": "how strain changes a point defect's energies", "host": "silicon", "formula": "Si", "defect": "an interstitial C paired with an interstitial O", "symbol": "C_i–O_i", "method": "Plane-wave PAW DFT, in a supercell of 256 sites with one k-point away from Γ, Gaussian smearing of 0.01 eV and no symmetry, at 0 K and without vibrations, dispersion or spin–orbit coupling. Each charge starts from its own lowest site, structure and spin, which a search of many sites, rebonded shapes and random moves had found in r²SCAN and HSE06, without strain and with an older build. HSE06 relaxed the atoms to 0.005 eV/Å without strain, and to 0.01 at each strain of the series. DD-r²SCAN and r²SCAN each moved the atoms again, without strain. Each method has its own lattice and elastic constants, and its cutoff's middle is 510 eV in HSE06, 570 eV in DD-r²SCAN and 570 eV in r²SCAN. DD-r²SCAN is a dielectric-dependent global hybrid on r²SCAN, whose 8.5% of exact exchange is the inverse of r²SCAN's optical permittivity. G₀W₀ gives only the slope of the host's gap, on r²SCAN's orbitals and lattice and among 6×6×6 k-points, and warned that its gap or screening isn't converged. Each relaxed cell was searched for lower electronic states, with an open shell's net spin held. A strained one starts from the unstrained structure and magnetic order, so another form may come lower under strain. Dipoles come from the stress less the perfect supercell's, averaged over the defect's own symmetry. Charged formation energies have Kumagai and Oba's correction, with r²SCAN's static permittivity and its slope in the strain. Their dipoles take the band edge's own slope, in place of the program's estimated offset.", "known_error": "Against measurements, and as a share of their mean size, HSE06 missed the volumes of 12 dopants in Si, Ge, GaAs and diamond by 20% on average, the pressure shifts of 16 levels in Si, Ge, GaAs and InP by 19%, and the traceless dipoles of 6 defects in Si and diamond by 26%, with every clear sign right. Most of those levels' shifts are largely the band's own. No other host was checked, and so no oxide or nitride.", "definitions": "Strain and stress are positive in tension. The conventional cell's a lies along x and its b in the plane of x and y, and tensors are listed as xx, yy, zz, yz, xz and xy. The elastic dipole is minus the formation energy's slope in the strain, with the atoms' chemical potentials fixed. The relaxation volume is that energy's slope in the pressure, where 1 Å³ is 6.24 meV/GPa. It's the crystal's change of volume at a fixed number of sites. An atom's listed neighbours are only its nearest, and may leave out bonds that are over about a tenth longer. A charged defect's values depend on where its electrons go, and have the Fermi level tied to the valence band's top unless they name the conduction band. Where a strain splits either edge, dipoles and slopes take its mean, while the series takes the highest valence state and the lowest conduction one. Under biaxial strain the crystal is a film on the named plane with a free face, and under uniaxial stress a bar along the named direction with free sides, both by linear elasticity. Slopes are for the printed orientation under each equivalent plane or direction. The series takes at each sign the one that lowers the energy most, as if the defect could turn. Each charge is oriented and turned by itself, so the difference of two charges' printed slopes needn't be a level's.", "notes": [], "host_crystal": {"space_group": "Fd-3m", "a_b_c_Å": {"HSE06": [5.439, 5.439, 5.439], "DD-r²SCAN": [5.438, 5.438, 5.438], "r²SCAN": [5.444, 5.444, 5.444]}, "volume_per_atom_Å3": {"HSE06": 20.11, "DD-r²SCAN": 20.1, "r²SCAN": 20.17}, "bulk_modulus_GPa": {"HSE06": 98, "DD-r²SCAN": 99, "r²SCAN": 97}, "elastic_constants_in_HSE06_GPa": {"C11": 169, "C12": 63, "C44": 81}, "band_gap_eV": {"HSE06": 1.14, "DD-r²SCAN": 1.13, "r²SCAN": 0.77}, "gap_under_pressure_meV_per_GPa": {"HSE06": -17.8, "DD-r²SCAN": -17.0, "r²SCAN": -17.7, "G₀W₀": -15.4}, "dipole_to_add_per_unit_charge_for_the_conduction_band_in_HSE06_eV": [-1.7, -1.7, -1.7, 0.0, 0.0, 0.0]}, "states": [{"charge": 1, "net_spin_μB": 1, "structure_in_HSE06": {"point_group_within_0.04_Å": "m", "in_words": "One O lies between the sites, with 3 Si at 1.76 to 1.84 Å. One C lies between the sites, with 3 Si at 1.79 to 1.82 Å. One Si has 1 O at 1.77 Å, 1 C at 1.82 Å and 2 Si at 2.31 Å, and lies 0.70 Å from a site of Si, which in the perfect crystal has 4 neighbours at a mean 2.35 Å. In all, the count of empty sites is 0, and that of guests and atoms off their own sites 4. The largest moments, in μB, are 0.41 on C.", "nearest_atoms_Å": ["O -0.84 -0.84 -0.44", "Si -0.34 -0.34 1.19", "Si 0.35 0.35 -1.20", "C 0.83 0.83 0.46", "Si -2.03 -2.03 -0.95", "Si 2.06 2.06 0.94", "Si -2.11 0.76 2.20", "Si 0.76 -2.11 2.20"]}, "elastic_dipole_eV": {"HSE06": [5.2, 5.2, 20.1, 5.4, 5.4, -2.8], "DD-r²SCAN": [5.1, 5.1, 20.3, 5.4, 5.4, -2.7], "r²SCAN": [5.0, 5.0, 20.0, 5.3, 5.3, -2.5]}, "relaxation_volume_Å3": {"HSE06": 16.6, "DD-r²SCAN": 16.5, "r²SCAN": 16.6}, "relaxation_volume_with_the_Fermi_level_at_the_conduction_band_Å3": {"HSE06": 13.8, "DD-r²SCAN": 13.8, "r²SCAN": 13.8}, "slopes_of_the_formation_energy": {"meV_per_%_of_biaxial_strain": {"(0 0 1)": {"HSE06": 44, "DD-r²SCAN": 47, "r²SCAN": 47}, "(0 1 0), (1 0 0)": {"HSE06": -214, "DD-r²SCAN": -217, "r²SCAN": -214}}, "meV_per_%_of_strain_under_uniaxial_stress": {"[1 1 0]": {"HSE06": 50, "DD-r²SCAN": 51, "r²SCAN": 49}, "[1 -1 0]": {"HSE06": -9, "DD-r²SCAN": -7, "r²SCAN": -5}, "[1 0 -1], [0 1 -1]": {"HSE06": -43, "DD-r²SCAN": -44, "r²SCAN": -43}, "[0 1 1], [1 0 1]": {"HSE06": -158, "DD-r²SCAN": -159, "r²SCAN": -157}}}}, {"charge": 0, "net_spin_μB": 0, "structure_in_HSE06": {"point_group_within_0.04_Å": "m", "in_words": "One O lies between the sites, with 3 Si at 1.74 to 1.86 Å. One C lies between the sites, with 3 Si at 1.75 to 1.78 Å. One Si has 1 C at 1.77 Å, 1 O at 1.77 Å and 2 Si at 2.31 Å, and lies 0.71 Å from a site of Si, which in the perfect crystal has 4 neighbours at a mean 2.35 Å. In all, the count of empty sites is 0, and that of guests and atoms off their own sites 4.", "nearest_atoms_Å": ["O -0.85 -0.85 -0.46", "Si -0.34 -0.34 1.16", "Si 0.37 0.37 -1.17", "C 0.81 0.81 0.47", "Si -2.02 -2.03 -0.95", "Si 2.03 2.03 0.93", "Si -2.12 0.72 2.18", "Si 0.72 -2.12 2.18"]}, "elastic_dipole_eV": {"HSE06": [3.8, 3.8, 20.7, 5.6, 5.6, -2.4], "DD-r²SCAN": [3.6, 3.6, 21.0, 5.7, 5.7, -2.4], "r²SCAN": [3.5, 3.5, 20.6, 5.6, 5.6, -2.4]}, "relaxation_volume_Å3": {"HSE06": 15.4, "DD-r²SCAN": 15.2, "r²SCAN": 15.3}, "slopes_of_the_formation_energy": {"meV_per_%_of_biaxial_strain": {"(0 0 1)": {"HSE06": 78, "DD-r²SCAN": 81, "r²SCAN": 81}, "(0 1 0), (1 0 0)": {"HSE06": -216, "DD-r²SCAN": -219, "r²SCAN": -216}}, "meV_per_%_of_strain_under_uniaxial_stress": {"[1 1 0]": {"HSE06": 62, "DD-r²SCAN": 64, "r²SCAN": 63}, "[1 -1 0]": {"HSE06": 11, "DD-r²SCAN": 12, "r²SCAN": 13}, "[1 0 -1], [0 1 -1]": {"HSE06": -41, "DD-r²SCAN": -42, "r²SCAN": -42}, "[0 1 1], [1 0 1]": {"HSE06": -161, "DD-r²SCAN": -163, "r²SCAN": -160}}}}], "levels": [{"transition": "(+1/0)", "above_the_valence_band_eV": {"HSE06": 0.37, "DD-r²SCAN": 0.35, "r²SCAN": 0.16}, "growth_of_its_distance_from_the_valence_band_meV_per_GPa": {"HSE06": -8, "DD-r²SCAN": -8, "r²SCAN": -8}, "growth_of_its_distance_from_the_conduction_band_meV_per_GPa": {"HSE06": -10, "DD-r²SCAN": -9, "r²SCAN": -9}}], "agreement_of_the_methods": "Each of the defect's volumes and slopes has 3 methods. Of the 17 that aren't close to zero, they agree on every sign, and their range is a median 2% of the largest size. They agree on the order of the charges' volumes.", "series_in_HSE06": {"hydrostatic_pressure": {"volume_change_%": [-1.5, 0.0, 1.5], "pressure_GPa": [1.52, 0.0, -1.42], "band_gap_eV": [1.109, 1.136, 1.162], "charge_+1": {"change_in_formation_energy_meV": [156, 0, -149], "the_same_at_the_conduction_band_meV": [129, 0, -123], "mean_distance_from_O_to_its_3_nearest_Si_Å": [1.786, 1.792, 1.797], "mean_distance_from_C_to_its_3_nearest_Si_Å": [1.8, 1.804, 1.808]}, "charge_0": {"change_in_formation_energy_meV": [144, 0, -138], "mean_distance_from_O_to_its_3_nearest_Si_Å": [1.785, 1.791, 1.796], "mean_distance_from_C_to_its_3_nearest_Si_Å": [1.765, 1.768, 1.771]}, "(+1/0)_above_the_valence_band_eV": [0.354, 0.366, 0.377]}, "biaxial_strain_on_(0 0 1)_unless_another_is_named": {"strain_%": [-2.0, -1.0, 0.0, 1.0, 2.0], "stress_GPa": [-3.92, -1.9, 0.0, 1.8, 3.49], "volume_change_per_unit_strain": 1.26, "band_gap_eV": [0.89, 1.015, 1.136, 0.965, 0.8], "rise_of_the_valence_top_beyond_its_mean_slope_meV": [97, 46, 0, 86, 169], "what_spin–orbit_coupling_would_add_to_that_rise_meV": [0, 0, 0, -14, -15], "charge_+1": {"plane": ["(0 0 1)", "(0 0 1)", null, "(0 1 0)", "(0 1 0)"], "change_in_formation_energy_meV": [4, 1, 0, -128, -257], "the_same_at_the_conduction_band_meV": [-242, -120, 0, -299, -593], "mean_distance_from_O_to_its_3_nearest_Si_Å": [1.782, 1.787, 1.792, 1.796, 1.8], "mean_distance_from_C_to_its_3_nearest_Si_Å": [1.796, 1.8, 1.804, 1.807, 1.811]}, "charge_0": {"plane": ["(0 0 1)", "(0 0 1)", null, "(0 1 0)", "(0 1 0)"], "change_in_formation_energy_meV": [-160, -79, 0, -218, -436], "mean_distance_from_O_to_its_3_nearest_Si_Å": [1.78, 1.786, 1.791, 1.795, 1.799], "mean_distance_from_C_to_its_3_nearest_Si_Å": [1.763, 1.765, 1.768, 1.771, 1.774]}, "(+1/0)_above_the_valence_band_eV": [0.201, 0.286, 0.366, 0.277, 0.187]}, "uniaxial_stress_along_[1 1 0]_unless_another_is_named": {"strain_%": [-1.0, 0.0, 1.0], "stress_GPa": [-1.76, 0.0, 1.7], "volume_change_per_unit_strain": 0.59, "band_gap_eV": [1.027, 1.136, 1.048], "rise_of_the_valence_top_beyond_its_mean_slope_meV": [74, 0, 40], "what_spin–orbit_coupling_would_add_to_that_rise_meV": [-13, 0, -5], "charge_+1": {"direction": ["[1 1 0]", null, "[0 1 1]"], "change_in_formation_energy_meV": [24, 0, -119], "the_same_at_the_conduction_band_meV": [-85, 0, -207], "mean_distance_from_O_to_its_3_nearest_Si_Å": [1.787, 1.792, 1.795], "mean_distance_from_C_to_its_3_nearest_Si_Å": [1.801, 1.804, 1.806]}, "charge_0": {"direction": ["[1 1 0]", null, "[0 1 1]"], "change_in_formation_energy_meV": [-62, 0, -163], "mean_distance_from_O_to_its_3_nearest_Si_Å": [1.786, 1.791, 1.794], "mean_distance_from_C_to_its_3_nearest_Si_Å": [1.765, 1.768, 1.77]}, "(+1/0)_above_the_valence_band_eV": [0.28, 0.366, 0.323]}}, "run_times": ["HSE06 relaxation and search for lower states of the perfect supercell, in the DFT code (256 atoms): 48 s on one H200.", "HSE06 relaxation and search for lower states, in the DFT code (258 atoms): 58 s on one H100.", "HSE06 relaxations and searches for lower states under strain of the perfect supercell, in the DFT code, 5 runs (256 atoms): 83 to 147 s each on one H200.", "HSE06 relaxations and searches for lower states under strain, in the DFT code, 2 runs (258 atoms): 357 to 373 s each on one H200.", "HSE06 relaxation and search for lower states, in the DFT code (258 atoms): 53 s on one H200.", "DD-r²SCAN relaxation and search for lower states of the perfect supercell, in the DFT code (256 atoms): 62 s on one H200.", "DD-r²SCAN relaxation and search for lower states, in the DFT code, 2 runs (258 atoms): 65 to 70 s each on one H200.", "r²SCAN relaxation and search for lower states of the perfect supercell, in the DFT code (256 atoms): 229 s on 16 vCPUs (AMD EPYC).", "r²SCAN relaxation and search for lower states, in the DFT code, 2 runs (258 atoms): 249 to 390 s each on 16 vCPUs (AMD EPYC, Intel Xeon)."]}